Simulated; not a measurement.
{"formula": "RbPaAt6", "space_group": "C2/m", "property": "orbital make-up of the electronic states", "method": {"name": "r²SCAN+rVV10, with Löwdin's projections of the states", "program": "our DFT code", "known_error": "In our tests on 61 crystals, our DFT code and VASP agreed within 0.05 eV on a centre and 1 point on a share nine times in ten, but another choice of orbitals often changes a share by 10 to 60% of itself, and typically moves a centre by 0.1 eV, or by 0.3 for an early metal's d and 0.7 for a metal's p."}, "notes": ["Our DFT code projects the states on free atoms' orbitals, made orthogonal by Löwdin's method, and our own script averages over energy, so counts and shares are approximate.", "A shell's centre is the mean energy of the middle 80% of its filled states, over all its element's atoms, and its marks are the means around their 10% and 90% points. Its count includes its share of the bonds, so a formally empty shell has one too.", "Energies are from the valence-band top, and states are counted down to −12 eV, or −17 for Rb 4p, Pa 6d and At 6p. A shell may have gaps between its marks, so its centre is a mean and needn't be a level. Weight in a distant band can pull a mark far out, and the centre too.", "In reality the 5f states of Pa are much changed by spin–orbit coupling and by correlation, which are left out, so their figures are only a rough guide.", "The shares of the highest filled and the lowest empty state are means over any states that are degenerate with them. Those within 0.3 eV can differ, since a flatter band nearby can outweigh that state.", "The rest of the states lies in shells that aren't named, such as most elements' outer s, or in no orbital, as between the atoms. Most metals' empty p shells aren't projected on, so their neighbours' counts and shares take in part of that weight.", "The d shell of Pa is wide enough to take in part of the neighbours' states, so its weight in the filled states can be too high.", "These states are calculated without spin–orbit coupling, which would split At 6p and Rb 4p.", "The remaining notes are on the crystal's structure and ground state.", "Nearly all the compounds of At from which the hull is built are copies of like elements' compounds, so a missing competing phase is likelier than usual.", "Few compounds of Pa have been made, so a missing competing phase is likelier than usual.", "Spin–orbit coupling, left out unless a result names it, is strong in At. In our r²SCAN tests it raised four astatides' formation energies by 0.2 eV per At atom, lowered KAtF₄'s by as much, and narrowed the astatides' gaps by up to 0.9 eV."], "caution": "The crystal's structure or ground state is in some doubt; see the notes after the results.", "structure": {"cell": {"a": 9.24, "b": 12.097, "c": 7.441, "beta": 104.24}, "sites": [["Rb", "2a", 0, 0, 0], ["Pa", "2d", 0, 0.5, 0.5], ["At", "4i", 0.2152, 0, 0.63], ["At", "8j", 0.1258, 0.3226, 0.7831]], "relaxed_in": "r²SCAN+rVV10", "starting_structure": "a guess, made by putting other elements into another crystal's structure, with its cell estimated from like compounds, by learned potentials and a fit to DFT's volumes"}, "values": {"filled_shells": {"Rb 4p": {"electrons_per_atom": 6.0, "centre_eV": -11.21, "lower_mark_eV": -11.2, "upper_mark_eV": -11.2}, "Pa 6d": {"electrons_per_atom": 2.8, "centre_eV": -3.17, "lower_mark_eV": -12.0, "upper_mark_eV": -1.5}, "Pa 5f": {"electrons_per_atom": 1.7, "centre_eV": -1.15, "lower_mark_eV": -1.9, "upper_mark_eV": -0.7}, "At 6p": {"electrons_per_atom": 5.1, "centre_eV": -1.71, "lower_mark_eV": -3.0, "upper_mark_eV": -0.6}}, "shares_within_0.3_eV_of_the_valence_band_top_percent": {"At 6p": 97, "Pa 5f": 2, "Pa 6d": 1}, "shares_within_0.3_eV_of_the_conduction_band_bottom_percent": {"Pa 5f": 93, "At 6p": 6, "the rest": 1}, "shares_of_the_highest_filled_state_percent": {"At 6p": 99}, "shares_of_the_lowest_empty_state_percent": {"Pa 5f": 100}}, "ground_state": {"method": "r²SCAN+rVV10", "program": "our DFT code", "energy_above_hull_meV_per_atom": 5, "magnetic_order": "none"}, "notes_on_the_results": {"notes": ["The highest energy at which Rb 4p holds most of the states is −11.15 eV, and the next band begins 7.45 eV above that.", "The remaining notes are on the crystal's structure and ground state.", "The crystal's relaxation moved far from the starting structure.", "At its size, the gap in r²SCAN+rVV10 is typically 20 to 40% too narrow, by our tests, and can be under half the real one."]}, "run_times": {"this_property": ["Our DFT code, r²SCAN+rVV10 single point with density of states (8 atoms, 4×4×4 k-mesh, 8×8×8 k-mesh for the density of states): 56 s on 16 vCPUs (Intel Xeon)."]}}